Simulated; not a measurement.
{"formula": "La2O2(SeO3)", "space_group": "Pc", "property": "infrared spectrum", "method": {"name": "r²SCAN, from the harmonic vibrations at Γ and the Born charges", "program": "dft", "known_error": "In our tests of r²SCAN on 200 measured infrared and Raman lines of 41 crystals, half of the frequencies were within 1.6% and nine in ten within 7%, soft ones worst, but no intensity was compared with a measurement."}, "notes": ["By symmetry, the optical modes are 46A′ + 47A″, seen in both Raman and infrared spectra.", "Only a few kinds of bond are examined in naming a mode's motion, so it may also stretch others.", "The lines are at their harmonic, transverse frequencies. Stability away from Γ wasn't calculated. Intensities are areas, averaged over directions and for a mole of the formula as it's written. A relative one has the largest as 100. Brackets give the direction of the field that is absorbed. Only the main shares of the kinetic energy are given.", "The remaining notes are on the crystal's structure and ground state.", "The gap in r²SCAN is typically 20 to 30% too narrow, by our tests."], "caution": "Some of these results are doubtful; see the notes after them.", "structure": {"cell": {"a": 8.858, "b": 11.278, "c": 5.719, "beta": 108.39}, "sites": [["La", "2a", 0, 0.1097, 0], ["La", "2a", 0.338, 0.1154, 0.6548], ["La", "2a", 0.6402, 0.3838, 0.8163], ["La", "2a", 0.6615, 0.111, 0.3373], ["Se", "2a", 0.3237, 0.3697, 0.1417], ["Se", "2a", 0.9628, 0.3645, 0.4531], ["O", "2a", 0.0286, 0.2518, 0.6532], ["O", "2a", 0.1654, 0.0007, 0.8298], ["O", "2a", 0.2466, 0.261, 0.2734], ["O", "2a", 0.4498, 0.2902, 0.0253], ["O", "2a", 0.4567, 0.4427, 0.3846], ["O", "2a", 0.4938, 0.0119, 0.9921], ["O", "2a", 0.6073, 0.2129, 0.6736], ["O", "2a", 0.8197, 0.4312, 0.5529], ["O", "2a", 0.8339, 0.0018, 0.1665], ["O", "2a", 0.8457, 0.2883, 0.1967]], "relaxed_in": "r²SCAN", "starting_structure": "a guess, made by putting other elements into another crystal's structure, and relaxing or resizing it with learned potentials"}, "values": {"infrared_active_lines": 93, "strongest_line_cm-1": 693, "its_intensity_km_per_mol": 596, "total_intensity_km_per_mol": 6090, "highest_polar_longitudinal_frequency_cm-1": 828, "lines": [{"frequency_cm-1": 41, "symmetry": "A′ (⊥ b)", "relative_intensity": 6, "raman_active": true, "kinetic_energy": "La 58%, O 23%, Se 18%"}, {"frequency_cm-1": 62, "symmetry": "A″ (∥ b)", "relative_intensity": 0, "raman_active": true, "kinetic_energy": "O 38%, La 32%, Se 31%"}, {"frequency_cm-1": 66, "symmetry": "A′ (⊥ b)", "relative_intensity": 2, "raman_active": true, "kinetic_energy": "La 59%, O 21%, Se 19%"}, {"frequency_cm-1": 73, "symmetry": "A″ (∥ b)", "relative_intensity": 2, "raman_active": true, "kinetic_energy": "Se 40%, La 30%, O 30%", "motion": "shifts SeO₃ groups"}, {"frequency_cm-1": 81, "symmetry": "A″ (∥ b)", "relative_intensity": 1, "raman_active": true, "kinetic_energy": "La 70%, O 21%"}, {"frequency_cm-1": 83, "symmetry": "A′ (⊥ b)", "relative_intensity": 0, "raman_active": true, "kinetic_energy": "O 52%, Se 34%", "motion": "shifts SeO₃ groups"}, {"frequency_cm-1": 87, "symmetry": "A″ (∥ b)", "relative_intensity": 1, "raman_active": true, "kinetic_energy": "La 50%, O 27%, Se 23%"}, {"frequency_cm-1": 91, "symmetry": "A″ (∥ b)", "relative_intensity": 0, "raman_active": true, "kinetic_energy": "La 67%, O 28%"}, {"frequency_cm-1": 93, "symmetry": "A′ (⊥ b)", "relative_intensity": 3, "raman_active": true, "kinetic_energy": "O 42%, La 35%, Se 23%"}, {"frequency_cm-1": 100, "symmetry": "A″ (∥ b)", "relative_intensity": 0, "raman_active": true, "kinetic_energy": "O 44%, La 38%, Se 18%"}, {"frequency_cm-1": 101, "symmetry": "A′ (⊥ b)", "relative_intensity": 2, "raman_active": true, "kinetic_energy": "La 63%, O 24%"}, {"frequency_cm-1": 108, "symmetry": "A″ (∥ b)", "relative_intensity": 1, "raman_active": true, "kinetic_energy": "La 37%, O 32%, Se 31%"}, {"frequency_cm-1": 109, "symmetry": "A′ (⊥ b)", "relative_intensity": 1, "raman_active": true, "kinetic_energy": "La 57%, O 25%, Se 17%"}, {"frequency_cm-1": 110, "symmetry": "A′ (⊥ b)", "relative_intensity": 4, "raman_active": true, "kinetic_energy": "La 69%, O 22%"}, {"frequency_cm-1": 111, "symmetry": "A″ (∥ b)", "relative_intensity": 5, "raman_active": true, "kinetic_energy": "La 54%, O 25%, Se 21%"}, {"frequency_cm-1": 114, "symmetry": "A′ (⊥ b)", "relative_intensity": 5, "raman_active": true, "kinetic_energy": "La 43%, O 37%, Se 20%"}, {"frequency_cm-1": 115, "symmetry": "A′ (⊥ b)", "relative_intensity": 0, "raman_active": true, "kinetic_energy": "La 43%, O 31%, Se 27%"}, {"frequency_cm-1": 118, "symmetry": "A″ (∥ b)", "relative_intensity": 0, "raman_active": true, "kinetic_energy": "La 91%"}, {"frequency_cm-1": 119, "symmetry": "A″ (∥ b)", "relative_intensity": 9, "raman_active": true, "kinetic_energy": "La 70%, Se 16%"}, {"frequency_cm-1": 123, "symmetry": "A′ (⊥ b)", "relative_intensity": 0, "raman_active": true, "kinetic_energy": "Se 40%, La 33%, O 26%"}, {"frequency_cm-1": 124, "symmetry": "A″ (∥ b)", "relative_intensity": 0, "raman_active": true, "kinetic_energy": "La 49%, O 32%, Se 18%"}, {"frequency_cm-1": 127, "symmetry": "A″ (∥ b)", "relative_intensity": 2, "raman_active": true, "kinetic_energy": "La 54%, Se 27%, O 18%"}, {"frequency_cm-1": 129, "symmetry": "A′ (⊥ b)", "relative_intensity": 15, "raman_active": true, "kinetic_energy": "La 58%, O 27%, Se 16%"}, {"frequency_cm-1": 135, "symmetry": "A′ (⊥ b)", "relative_intensity": 3, "raman_active": true, "kinetic_energy": "La 42%, O 36%, Se 22%"}, {"frequency_cm-1": 138, "symmetry": "A″ (∥ b)", "relative_intensity": 2, "raman_active": true, "kinetic_energy": "Se 48%, La 27%, O 25%", "motion": "shifts SeO₃ groups"}, {"frequency_cm-1": 143, "symmetry": "A″ (∥ b)", "relative_intensity": 0, "raman_active": true, "kinetic_energy": "La 47%, O 43%"}, {"frequency_cm-1": 145, "symmetry": "A″ (∥ b)", "relative_intensity": 0, "raman_active": true, "kinetic_energy": "O 58%, La 34%"}, {"frequency_cm-1": 149, "symmetry": "A′ (⊥ b)", "relative_intensity": 2, "raman_active": true, "kinetic_energy": "O 44%, La 40%, Se 16%"}, {"frequency_cm-1": 150, "symmetry": "A″ (∥ b)", "relative_intensity": 0, "raman_active": true, "kinetic_energy": "O 50%, La 26%, Se 25%"}, {"frequency_cm-1": 151, "symmetry": "A′ (⊥ b)", "relative_intensity": 3, "raman_active": true, "kinetic_energy": "O 68%, Se 22%", "motion": "turns SeO₃ groups"}, {"frequency_cm-1": 158, "symmetry": "A′ (⊥ b)", "relative_intensity": 0, "raman_active": true, "kinetic_energy": "O 61%, Se 24%, La 15%"}, {"frequency_cm-1": 160, "symmetry": "A′ (⊥ b)", "relative_intensity": 0, "raman_active": true, "kinetic_energy": "O 56%, La 26%, Se 18%"}, {"frequency_cm-1": 162, "symmetry": "A″ (∥ b)", "relative_intensity": 0, "raman_active": true, "kinetic_energy": "O 59%, La 28%", "motion": "turns SeO₃ groups"}, {"frequency_cm-1": 165, "symmetry": "A″ (∥ b)", "relative_intensity": 1, "raman_active": true, "kinetic_energy": "La 53%, O 36%"}, {"frequency_cm-1": 170, "symmetry": "A′ (⊥ b)", "relative_intensity": 5, "raman_active": true, "kinetic_energy": "O 76%"}, {"frequency_cm-1": 176, "symmetry": "A′ (⊥ b)", "relative_intensity": 9, "raman_active": true, "kinetic_energy": "O 50%, La 42%"}, {"frequency_cm-1": 178, "symmetry": "A″ (∥ b)", "relative_intensity": 0, "raman_active": true, "kinetic_energy": "O 76%", "motion": "turns SeO₃ groups"}, {"frequency_cm-1": 186, "symmetry": "A″ (∥ b)", "relative_intensity": 0, "raman_active": true, "kinetic_energy": "La 53%, O 43%"}, {"frequency_cm-1": 194, "symmetry": "A′ (⊥ b)", "relative_intensity": 0, "raman_active": true, "kinetic_energy": "La 46%, O 41%"}, {"frequency_cm-1": 195, "symmetry": "A″ (∥ b)", "relative_intensity": 3, "raman_active": true, "kinetic_energy": "La 83%"}, {"frequency_cm-1": 202, "symmetry": "A″ (∥ b)", "relative_intensity": 0, "raman_active": true, "kinetic_energy": "O 72%", "motion": "turns SeO₃ groups"}, {"frequency_cm-1": 203, "symmetry": "A′ (⊥ b)", "relative_intensity": 13, "raman_active": true, "kinetic_energy": "La 59%, O 39%"}, {"frequency_cm-1": 203, "symmetry": "A″ (∥ b)", "relative_intensity": 0, "raman_active": true, "kinetic_energy": "La 63%, O 35%"}, {"frequency_cm-1": 204, "symmetry": "A′ (⊥ b)", "relative_intensity": 0, "raman_active": true, "kinetic_energy": "La 86%"}, {"frequency_cm-1": 218, "symmetry": "A′ (⊥ b)", "relative_intensity": 1, "raman_active": true, "kinetic_energy": "O 75%, La 16%", "motion": "turns SeO₃ groups"}, {"frequency_cm-1": 224, "symmetry": "A′ (⊥ b)", "relative_intensity": 1, "raman_active": true, "kinetic_energy": "La 82%"}, {"frequency_cm-1": 232, "symmetry": "A″ (∥ b)", "relative_intensity": 12, "raman_active": true, "kinetic_energy": "O 76%", "motion": "turns SeO₃ groups"}, {"frequency_cm-1": 258, "symmetry": "A″ (∥ b)", "relative_intensity": 0, "raman_active": true, "kinetic_energy": "O 89%", "motion": "stretches La–O"}, {"frequency_cm-1": 259, "symmetry": "A′ (⊥ b)", "relative_intensity": 33, "raman_active": true, "kinetic_energy": "O 88%", "motion": "stretches La–O"}, {"frequency_cm-1": 261, "symmetry": "A′ (⊥ b)", "relative_intensity": 13, "raman_active": true, "kinetic_energy": "O 91%", "motion": "stretches La–O"}, {"frequency_cm-1": 274, "symmetry": "A′ (⊥ b)", "relative_intensity": 29, "raman_active": true, "kinetic_energy": "O 94%", "motion": "stretches La–O"}, {"frequency_cm-1": 287, "symmetry": "A′ (⊥ b)", "relative_intensity": 21, "raman_active": true, "kinetic_energy": "O 97%", "motion": "stretches La–O"}, {"frequency_cm-1": 299, "symmetry": "A′ (⊥ b)", "relative_intensity": 50, "raman_active": true, "kinetic_energy": "O 96%", "motion": "stretches La–O"}, {"frequency_cm-1": 305, "symmetry": "A′ (⊥ b)", "relative_intensity": 76, "raman_active": true, "kinetic_energy": "O 94%", "motion": "stretches La–O"}, {"frequency_cm-1": 318, "symmetry": "A′ (⊥ b)", "relative_intensity": 68, "raman_active": true, "kinetic_energy": "O 94%", "motion": "stretches La–O"}, {"frequency_cm-1": 318, "symmetry": "A″ (∥ b)", "relative_intensity": 2, "raman_active": true, "kinetic_energy": "O 95%", "motion": "stretches La–O"}, {"frequency_cm-1": 334, "symmetry": "A″ (∥ b)", "relative_intensity": 1, "raman_active": true, "kinetic_energy": "O 97%", "motion": "stretches La–O"}, {"frequency_cm-1": 339, "symmetry": "A″ (∥ b)", "relative_intensity": 0, "raman_active": true, "kinetic_energy": "O 93%", "motion": "stretches La–O"}, {"frequency_cm-1": 345, "symmetry": "A′ (⊥ b)", "relative_intensity": 14, "raman_active": true, "kinetic_energy": "O 91%", "motion": "bends SeO₃ groups"}, {"frequency_cm-1": 350, "symmetry": "A″ (∥ b)", "relative_intensity": 0, "raman_active": true, "kinetic_energy": "O 93%", "motion": "stretches La–O"}, {"frequency_cm-1": 353, "symmetry": "A′ (⊥ b)", "relative_intensity": 10, "raman_active": true, "kinetic_energy": "O 89%", "motion": "bends SeO₃ groups"}, {"frequency_cm-1": 358, "symmetry": "A″ (∥ b)", "relative_intensity": 4, "raman_active": true, "kinetic_energy": "O 98%", "motion": "stretches La–O"}, {"frequency_cm-1": 359, "symmetry": "A′ (⊥ b)", "relative_intensity": 40, "raman_active": true, "kinetic_energy": "O 94%", "motion": "stretches La–O"}, {"frequency_cm-1": 361, "symmetry": "A″ (∥ b)", "relative_intensity": 11, "raman_active": true, "kinetic_energy": "O 92%", "motion": "bends SeO₃ groups"}, {"frequency_cm-1": 369, "symmetry": "A′ (⊥ b)", "relative_intensity": 8, "raman_active": true, "kinetic_energy": "O 91%", "motion": "bends SeO₃ groups"}, {"frequency_cm-1": 376, "symmetry": "A″ (∥ b)", "relative_intensity": 0, "raman_active": true, "kinetic_energy": "O 91%", "motion": "bends SeO₃ groups"}, {"frequency_cm-1": 379, "symmetry": "A′ (⊥ b)", "relative_intensity": 1, "raman_active": true, "kinetic_energy": "O 94%", "motion": "bends SeO₃ groups"}, {"frequency_cm-1": 385, "symmetry": "A″ (∥ b)", "relative_intensity": 7, "raman_active": true, "kinetic_energy": "O 91%", "motion": "bends SeO₃ groups"}, {"frequency_cm-1": 410, "symmetry": "A″ (∥ b)", "relative_intensity": 53, "raman_active": true, "kinetic_energy": "O 78%, Se 20%", "motion": "bends SeO₃ groups"}, {"frequency_cm-1": 419, "symmetry": "A′ (⊥ b)", "relative_intensity": 4, "raman_active": true, "kinetic_energy": "O 78%, Se 21%", "motion": "bends SeO₃ groups"}, {"frequency_cm-1": 421, "symmetry": "A″ (∥ b)", "relative_intensity": 15, "raman_active": true, "kinetic_energy": "O 79%, Se 20%", "motion": "bends SeO₃ groups"}, {"frequency_cm-1": 433, "symmetry": "A′ (⊥ b)", "relative_intensity": 8, "raman_active": true, "kinetic_energy": "O 82%, Se 18%", "motion": "bends SeO₃ groups"}, {"frequency_cm-1": 439, "symmetry": "A″ (∥ b)", "relative_intensity": 0, "raman_active": true, "kinetic_energy": "O 99%", "motion": "stretches La–O"}, {"frequency_cm-1": 468, "symmetry": "A″ (∥ b)", "relative_intensity": 1, "raman_active": true, "kinetic_energy": "O 99%", "motion": "stretches La–O"}, {"frequency_cm-1": 478, "symmetry": "A″ (∥ b)", "relative_intensity": 98, "raman_active": true, "kinetic_energy": "O 92%", "motion": "stretches La–O"}, {"frequency_cm-1": 508, "symmetry": "A′ (⊥ b)", "relative_intensity": 10, "raman_active": true, "kinetic_energy": "O 95%", "motion": "stretches La–O"}, {"frequency_cm-1": 538, "symmetry": "A″ (∥ b)", "relative_intensity": 15, "raman_active": true, "kinetic_energy": "O 98%", "motion": "stretches La–O"}, {"frequency_cm-1": 542, "symmetry": "A″ (∥ b)", "relative_intensity": 0, "raman_active": true, "kinetic_energy": "O 98%", "motion": "stretches La–O"}, {"frequency_cm-1": 552, "symmetry": "A′ (⊥ b)", "relative_intensity": 0, "raman_active": true, "kinetic_energy": "O 97%", "motion": "stretches La–O"}, {"frequency_cm-1": 599, "symmetry": "A″ (∥ b)", "relative_intensity": 11, "raman_active": true, "kinetic_energy": "O 94%", "motion": "stretches La–O"}, {"frequency_cm-1": 609, "symmetry": "A′ (⊥ b)", "relative_intensity": 5, "raman_active": true, "kinetic_energy": "O 92%", "motion": "stretches La–O"}, {"frequency_cm-1": 652, "symmetry": "A′ (⊥ b)", "relative_intensity": 7, "raman_active": true, "kinetic_energy": "O 81%, Se 19%", "motion": "stretches Se–O antisymmetrically"}, {"frequency_cm-1": 654, "symmetry": "A″ (∥ b)", "relative_intensity": 0, "raman_active": true, "kinetic_energy": "O 81%, Se 19%", "motion": "stretches Se–O antisymmetrically"}, {"frequency_cm-1": 676, "symmetry": "A′ (⊥ b)", "relative_intensity": 98, "raman_active": true, "kinetic_energy": "O 82%, Se 17%", "motion": "stretches Se–O antisymmetrically"}, {"frequency_cm-1": 680, "symmetry": "A″ (∥ b)", "relative_intensity": 14, "raman_active": true, "kinetic_energy": "O 82%, Se 18%", "motion": "stretches Se–O antisymmetrically"}, {"frequency_cm-1": 693, "symmetry": "A′ (⊥ b)", "relative_intensity": 100, "raman_active": true, "kinetic_energy": "O 82%, Se 18%", "motion": "stretches Se–O antisymmetrically"}, {"frequency_cm-1": 694, "symmetry": "A″ (∥ b)", "relative_intensity": 2, "raman_active": true, "kinetic_energy": "O 82%, Se 18%", "motion": "stretches Se–O antisymmetrically"}, {"frequency_cm-1": 733, "symmetry": "A″ (∥ b)", "relative_intensity": 40, "raman_active": true, "kinetic_energy": "O 82%, Se 17%", "motion": "stretches Se–O antisymmetrically"}, {"frequency_cm-1": 775, "symmetry": "A′ (⊥ b)", "relative_intensity": 0, "raman_active": true, "kinetic_energy": "O 84%, Se 15%", "motion": "stretches Se–O"}, {"frequency_cm-1": 798, "symmetry": "A″ (∥ b)", "relative_intensity": 13, "raman_active": true, "kinetic_energy": "O 89%", "motion": "stretches Se–O symmetrically"}, {"frequency_cm-1": 804, "symmetry": "A′ (⊥ b)", "relative_intensity": 0, "raman_active": true, "kinetic_energy": "O 88%", "motion": "stretches Se–O"}, {"frequency_cm-1": 808, "symmetry": "A″ (∥ b)", "relative_intensity": 5, "raman_active": true, "kinetic_energy": "O 88%", "motion": "stretches Se–O"}, {"frequency_cm-1": 820, "symmetry": "A′ (⊥ b)", "relative_intensity": 10, "raman_active": true, "kinetic_energy": "O 87%", "motion": "stretches Se–O"}]}, "ground_state": {"method": "r²SCAN", "program": "dft", "energy_above_hull_meV_per_atom": 8, "magnetic_order": "none"}, "notes_on_the_results": {"notes": ["The second strongest line, at 676 cm⁻¹, is 98% as strong as the strongest, so a small error could make them change places.", "The Born charges, as means over directions and each element's atoms, are 4.04 for La, 2.74 for Se and −2.16 for O. A line's dipole needn't follow from the mean Born charges, since their principal values run from 3.34 to 5.04 for La, from 1.50 to 3.69 for Se and from −4.15 to −1.00 for O.", "The remaining notes are on the crystal's structure and ground state.", "The crystal lies 8 meV per atom above another structure of this formula, one from our own calculations in space group Cmc2_1."]}, "run_times": {"this_property": ["r²SCAN DFPT Γ-point phonons, permittivity and Born charges with their ground state (32 atoms, 24 k-points, further k-points of its own for the field's response): 3.1 min on 16 vCPUs (Intel Xeon)."]}}